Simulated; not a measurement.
{"formula": "LaMo2O7F", "space_group": "P2/c", "property": "elastic stiffness", "method": {"name": "r²SCAN, from the stresses under strains of about 1% with the atoms relaxed, at 0 K", "program": "dft", "known_error": "In our tests of r²SCAN on semiconductors and insulators without moments, the bulk modulus was typically 6% from the measured one (167 crystals), and the shear modulus 4%, mostly too high (57)."}, "notes": ["The constants are the independent ones, in Voigt's notation, with x along a and y in the plane of a and b.", "The first three moduli are a polycrystal's, as Hill's means of Reuss's and Voigt's bounds, and they give the sound speeds and the Debye temperature. The hydrostatic bulk modulus is a single crystal's, in the limit of zero pressure. The minimum conductivity is Cahill's estimate of what vibrations alone would carry in the same solid fully disordered, at high temperature, and isn't the crystal's.", "An elastically stable crystal can still have unstable vibrations.", "The remaining notes are on the crystal's structure and ground state.", "In a wide-gap oxide of Ti, V, Nb, Ta, Mo or W, the gap in r²SCAN is typically 0 to 15% below the measured edge of absorption, by our tests."], "caution": "Some of these results are doubtful; see the notes after them.", "values": {"bulk_modulus_GPa": 63.7, "shear_modulus_GPa": 24.8, "young_modulus_GPa": 65.7, "poisson_ratio": 0.33, "elastically_stable": true, "elastic_constants_GPa": {"C11": 90.7, "C12": 15.7, "C13": 16.6, "C22": 135, "C23": 76.6, "C33": 178, "C44": 36.1, "C55": 15.6, "C66": 7.3, "C15": 0.4, "C25": 0.4, "C35": -5.7, "C46": -0.4}, "density_g_per_cm3": 4.23, "hydrostatic_bulk_modulus_GPa": 58.4, "bulk_modulus_bounds_GPa": [58.4, 69.1], "shear_modulus_bounds_GPa": [18.0, 31.5], "universal_anisotropy_index": 3.9, "bulk_over_shear_modulus": 2.57, "young_moduli_along_x_y_z_GPa": [88.4, 101, 132], "linear_compressibilities_along_x_y_z_per_TPa": [9.71, 4.74, 2.69], "longitudinal_sound_speed_km_per_s": 4.78, "transverse_sound_speed_km_per_s": 2.42, "mean_sound_speed_km_per_s": 2.71, "debye_temperature_K": 317, "minimum_lattice_thermal_conductivity_W_per_m_K": 0.83}, "structure": {"cell": {"a": 4.573, "b": 6.913, "c": 11.458, "beta": 90.78}, "sites": [["La", "2e", 0, 0.1849, 0.25], ["Mo", "4g", 0.1067, 0.3465, 0.5965], ["O", "2e", 0, 0.5562, 0.25], ["O", "4g", 0.0033, 0.3578, 0.4375], ["O", "4g", 0.0199, 0.106, 0.6252], ["O", "4g", 0.4774, 0.3561, 0.6002], ["F", "2f", 0.5, 0.1943, 0.25]], "relaxed_in": "r²SCAN", "starting_structure": "a guess, made by putting other elements into another crystal's structure, and relaxing or resizing it with learned potentials"}, "ground_state": {"method": "r²SCAN", "program": "dft", "energy_above_hull_meV_per_atom": 30, "magnetic_order": "none"}, "notes_on_the_results": {"notes": ["The crystal is so anisotropic that its polycrystal's shear modulus, and what follows from that, is only a rough guide."]}, "run_times": {"this_property": ["r²SCAN relaxation in a fixed cell for the elastic constants, 9 runs (22 atoms, 60 k-points): from 11 s (3 steps) to 33 s (8 steps) on 16 vCPUs (AMD EPYC), summing to 3.9 min."]}}